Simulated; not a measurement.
{"material": "P6₃/mmc WSe₂(0001) on P2₁/c Ba₃P₁₄(011)", "family": "junctions of semiconductors and insulators", "design": {"substrate": "Ba3P14", "film": "WSe2", "fit": 1}, "method": "One abrupt interface between two stoichiometric slabs in vacuum, at 0 K, with the film strained to the substrate. Indices are on the axes of each space group's standard setting. Each crystal was relaxed beforehand in r²SCAN+rVV10 in VASP. The learned potential PET-MAD ranked its faces and endings, and with D3 chose the arrangement, and but for magnetic metals and some other magnets set the film's thinning and inner displacements and each slab's far face, which DFT holds as they are. r²SCAN+rVV10 in our DFT code (PAW, 480 eV, dipole correction) relaxed up to 6 Å on each side of the interface, and the same atoms of each slab alone, for up to three pairs of endings. The values are those of the pair with the highest work of separation less the cost of its two cuts, which is the potential's less what the bare slabs gain in DFT. Band edges are those of the unstrained bulk crystals in HSE06, plus any spin–orbit shift from r²SCAN in VASP, lined up by the atoms' potentials in each slab's middle, and followed to the interface along any field there.", "check_against_measurements": {"summary": "The valence offsets were compared with published measurements on 103 pairs, whatever face was measured, and the conduction offsets on 40, many of them derived from measured gaps. They were 0.91 and 0.93 eV off (root mean square). Half of the valence offsets were within 0.38 eV, but 19 missed by over 1 eV, and the worst by 3.9 eV. Sorted afterwards, those with a face that is said to be made neutral by a partly filled plane, or with a warning of a field, did no better than predicting no change, and those with a gap of over 6 eV were about 1.2 eV off. The work and the dipole are unchecked. About a fifth of the library was added after this comparison: most of its magnets, ordered alloys and semimetals, every crystal of over 24 atoms, and those with Pr, Nd or a noble gas.", "properties": {"valence offset": {"bar": "missed, with a mean error in a change of 0.92 eV, against a bar of 0.35 and 1.76 for predicting no change", "least_change_taken_as_resolved": "0.95 eV"}, "conduction offset": {"bar": "missed, with a mean error in a change of 0.70 eV, against a bar of 0.35 and 1.42 for predicting no change", "least_change_taken_as_resolved": "0.95 eV"}}}, "warnings": ["Only those faces of Ba₃P₁₄ that have small cells were tried, so it may have one of lower energy.", "Nothing tests how far the two crystals would react in time, or whether this interface could be grown. Other faces, endings or oxygen contents can give very different values."], "caution": "Some of these results are doubtful; see the notes after them.", "substrate": {"formula": "Ba3P14", "space_group": "P2_1/c", "lattice_lengths_A": [6.536, 12.994, 11.892], "face": "(011)", "cells_in_the_ending": 1, "outer_planes_before_relaxing": "P, BaP at 1.2 Å, P at 1.5 Å, P at 2.0 Å (the cut goes through a plane of P₂, and leaves it partly filled, with P)", "on_the_relaxed_bare_face": "each element's outermost atom lies at a depth of 0.0 Å for P and 1.5 Å for Ba", "hse06_gap_eV": 2.43, "r2scan_rvv10_gap_without_spin_orbit_coupling_eV": 1.98, "spin_orbit_coupling_included": true, "bare_ionisation_energy_eV": 5.39, "bare_electron_affinity_eV": 2.96}, "film": {"formula": "WSe2", "space_group": "P6_3/mmc", "lattice_lengths_A": [3.299, 3.299, 13.083], "face": "(0001)", "cells_in_the_ending": 1, "outer_planes_before_relaxing": "Se, W at 1.7 Å", "on_the_relaxed_bare_face": "each element's outermost atom lies at a depth of 0.0 Å for Se and 1.7 Å for W", "note": "The lattice lengths are the unstrained crystal's, and the bare levels the strained film's.", "hse06_gap_eV": 1.42, "r2scan_rvv10_gap_without_spin_orbit_coupling_eV": 1.12, "spin_orbit_coupling_included": true, "bare_ionisation_energy_eV": 4.98, "bare_electron_affinity_eV": 3.56}, "fit": "12 cells of WSe₂(0001) on 1 of Ba₃P₁₄(011), with [11-20] along [100], in 107.1 Å² and 246 atoms; the film is strained by −0.9% and −4.4% in the plane and +1.7% along its normal", "values": {"valence_offset_eV": 0.57, "conduction_offset_eV": -0.45, "work_of_separation_J_per_m2": 0.16, "shortest_distance_across_A": 3.02, "interface_dipole_eV": 0.15, "alignment": "straddling (type I), with the lower conduction edge in WSe₂ and the higher valence edge in WSe₂"}, "standard_errors": {}, "definitions": {"valence_offset_eV": "The film's valence edge less the substrate's.", "conduction_offset_eV": "The film's conduction edge less the substrate's.", "work_of_separation_J_per_m2": "The energy to part the interface into two relaxed slabs, with the film still strained.", "shortest_distance_across_A": "The shortest distance between an atom of the substrate and one of the film.", "interface_dipole_eV": "How far joining raises the film's levels against the substrate's, from where a common vacuum level puts them."}, "search": ["the learned potential PET-MAD, with D3's dispersion, relaxed 32 placings, and has a work of separation of 0.16 J/m² for this one", "Ba₃P₁₄ ends, before relaxing and in one cell of its face, in P, BaP at 1.2 Å, P at 1.5 Å, P at 2.0 Å (the cut goes through a plane of P₂, and leaves it partly filled, with P)", "WSe₂ ends, before relaxing and in one cell of its face, in Se, W at 1.7 Å"], "other_endings": [], "bonding": "shortest distance across 3.02 Å (Se–P, the film's atom first); contacts within 1.17 times their covalent radii and 0.7 Å of both atoms' shortest: Se–Ba 0.9 per nm² at 3.89 Å", "structure": {"cell_A": [[6.536, 0.0, 0.0], [-0.079, 16.387, 0.0], [0.0, 0.0, 64.8]], "symbols": "P P Ba P P P P P P P Ba P P P P P Ba Ba P P P P P Ba P P P P P P P P Ba P P Ba P P P P P P P Ba P P P P P P Ba Ba P P P P P Ba P P P P P P P P Ba P P Ba P P P P P P P P Ba P P P P P Ba Ba P P P P P Ba P P P P P P P Ba P P Se W Se Se W Se Se W Se Se W Se Se W Se Se W Se Se W Se Se W Se Se W Se Se W Se Se W Se Se W Se Se W Se Se W Se Se W Se Se W Se Se W Se Se W Se Se W Se Se W Se Se W Se Se W Se Se W Se Se W Se Se W Se Se W Se Se W Se Se W Se Se W Se Se W Se Se W Se Se W Se Se W Se Se W Se Se W Se Se W Se Se W Se Se W Se Se W Se Se W Se Se W Se Se W Se Se W Se Se W Se Se W Se Se W Se Se W Se Se W Se", "substrate_atoms": 102, "positions_from_the_learned_potential_A": [[4.07, 11.39, 6.51], [2.62, 12.72, 7.32], [1.8, 9.46, 7.98], [5.43, 11.33, 8.22], [5.77, 13.47, 8.61], [3.74, 14.06, 8.71], [0.5, 6.12, 9.05], [2.55, 6.59, 9.55], [4.07, 10.75, 9.86], [2.62, 12.31, 9.6], [1.18, 15.76, 9.99], [5.82, 7.81, 9.95], [5.3, 1.7, 10.42], [0.72, 9.05, 10.98], [6.01, 5.81, 11.01], [2.2, 7.53, 11.51], [3.24, 4.07, 11.53], [6.4, 12.14, 11.58], [4.1, 0.33, 11.65], [0.24, 2.2, 11.91], [5.55, 15.29, 12.29], [0.91, 6.11, 12.58], [0.51, 0.3, 13.16], [5.05, 8.33, 13.32], [3.47, 12.19, 13.32], [2.03, 13.77, 13.38], [3.75, 1.39, 13.54], [5.77, 1.99, 13.95], [2.46, 10.35, 14.08], [3.96, 5.45, 14.43], [0.44, 10.9, 14.55], [0.8, 13.01, 15.03], [4.48, 15.01, 15.28], [2.56, 6.71, 15.49], [3.74, 11.55, 15.5], [1.82, 3.24, 15.71], [5.5, 5.24, 15.96], [5.86, 7.36, 16.44], [2.34, 12.8, 16.56], [3.84, 7.9, 16.91], [0.53, 16.27, 17.04], [2.63, 0.47, 17.45], [4.27, 4.48, 17.62], [1.25, 9.93, 17.67], [2.83, 6.07, 17.67], [5.87, 1.56, 17.83], [5.33, 12.09, 18.38], [0.73, 2.91, 18.77], [6.06, 16.01, 19.01], [2.27, 1.48, 19.37], [3.15, 14.28, 19.46], [6.46, 6.08, 19.46], [4.11, 10.69, 19.54], [0.24, 12.55, 19.9], [5.65, 9.26, 20.14], [1.05, 0.08, 20.53], [0.51, 10.61, 21.08], [5.13, 2.24, 21.24], [3.55, 6.1, 21.24], [2.1, 7.69, 21.29], [3.75, 11.7, 21.46], [5.77, 12.29, 21.87], [2.54, 4.27, 22.0], [3.96, 15.75, 22.35], [0.52, 4.81, 22.47], [0.88, 6.93, 22.95], [4.56, 8.93, 23.2], [2.64, 0.62, 23.41], [3.82, 5.46, 23.42], [1.82, 13.54, 23.63], [5.5, 15.54, 23.88], [5.94, 1.27, 24.36], [2.42, 6.72, 24.48], [3.92, 1.82, 24.83], [0.61, 10.18, 24.96], [2.63, 10.78, 25.37], [4.27, 14.78, 25.54], [2.83, 16.37, 25.59], [1.33, 3.84, 25.59], [5.88, 11.9, 25.71], [5.48, 6.08, 26.37], [0.75, 13.28, 26.6], [6.13, 9.99, 26.98], [2.27, 11.86, 27.25], [3.12, 8.1, 27.4], [6.5, 0.05, 27.32], [4.18, 4.65, 27.42], [0.37, 6.37, 27.95], [5.66, 3.14, 27.96], [1.06, 10.5, 28.48], [0.56, 4.37, 29.01], [5.1, 12.81, 28.88], [3.65, 16.25, 29.22], [2.31, 1.46, 28.95], [3.82, 5.6, 29.39], [5.86, 6.06, 29.91], [2.53, 14.5, 30.1], [0.49, 15.09, 30.26], [0.91, 0.86, 30.56], [4.55, 2.78, 30.97], [3.67, 15.84, 31.47], [2.28, 0.82, 32.23], [0.35, 2.0, 58.29], [1.98, 2.9, 56.59], [0.34, 2.0, 54.9], [1.97, 2.92, 51.56], [0.34, 2.02, 49.86], [1.97, 2.92, 48.17], [0.34, 2.02, 44.91], [1.97, 2.92, 43.21], [0.34, 2.02, 41.51], [2.0, 2.97, 38.17], [0.37, 2.04, 36.49], [2.0, 2.94, 34.79], [1.97, 4.73, 58.29], [3.6, 5.63, 56.59], [1.96, 4.73, 54.9], [3.59, 5.65, 51.56], [1.96, 4.75, 49.86], [3.59, 5.65, 48.17], [1.96, 4.75, 44.91], [3.59, 5.65, 43.21], [1.96, 4.75, 41.51], [3.63, 5.69, 38.15], [1.99, 4.79, 36.46], [3.62, 5.68, 34.75], [3.62, 2.0, 58.29], [5.24, 2.9, 56.59], [3.61, 2.0, 54.9], [5.24, 2.92, 51.56], [3.61, 2.02, 49.86], [5.24, 2.92, 48.17], [3.61, 2.02, 44.91], [5.24, 2.92, 43.21], [3.61, 2.02, 41.51], [5.27, 2.96, 38.18], [3.64, 2.06, 36.49], [5.27, 2.93, 34.78], [5.24, 4.73, 58.29], [0.33, 5.63, 56.59], [5.23, 4.73, 54.9], [0.32, 5.65, 51.56], [5.23, 4.75, 49.86], [0.32, 5.65, 48.17], [5.23, 4.75, 44.91], [0.32, 5.65, 43.21], [5.23, 4.75, 41.51], [0.35, 5.69, 38.15], [5.26, 4.79, 36.46], [0.36, 5.68, 34.75], [0.32, 7.46, 58.29], [1.95, 8.36, 56.59], [0.32, 7.46, 54.9], [1.94, 8.38, 51.56], [0.31, 7.48, 49.86], [1.94, 8.38, 48.17], [0.31, 7.48, 44.91], [1.95, 8.38, 43.21], [0.31, 7.48, 41.51], [1.98, 8.4, 38.15], [0.35, 7.52, 36.45], [1.98, 8.43, 34.75], [1.94, 10.19, 58.29], [3.57, 11.09, 56.59], [1.94, 10.19, 54.9], [3.57, 11.11, 51.56], [1.93, 10.21, 49.86], [3.56, 11.11, 48.17], [1.94, 10.22, 44.91], [3.57, 11.11, 43.21], [1.93, 10.22, 41.51], [3.6, 11.12, 38.17], [1.97, 10.25, 36.47], [3.6, 11.16, 34.77], [3.59, 7.46, 58.29], [5.22, 8.36, 56.59], [3.59, 7.46, 54.9], [5.21, 8.38, 51.56], [3.58, 7.48, 49.86], [5.21, 8.38, 48.17], [3.58, 7.48, 44.91], [5.21, 8.38, 43.21], [3.58, 7.48, 41.51], [5.24, 8.4, 38.15], [3.61, 7.52, 36.45], [5.25, 8.42, 34.75], [5.21, 10.19, 58.29], [0.3, 11.09, 56.59], [5.21, 10.19, 54.9], [0.3, 11.11, 51.56], [5.2, 10.21, 49.86], [0.3, 11.11, 48.17], [5.2, 10.22, 44.91], [0.3, 11.11, 43.21], [5.2, 10.22, 41.51], [0.33, 11.12, 38.17], [5.23, 10.25, 36.47], [0.33, 11.16, 34.77], [0.3, 12.92, 58.29], [1.92, 13.82, 56.59], [0.29, 12.92, 54.9], [1.92, 13.84, 51.56], [0.29, 12.94, 49.86], [1.92, 13.84, 48.17], [0.29, 12.95, 44.91], [1.92, 13.84, 43.21], [0.29, 12.95, 41.51], [1.95, 13.86, 38.2], [0.32, 12.97, 36.5], [1.95, 13.88, 34.8], [1.92, 15.65, 58.29], [3.62, 0.16, 56.59], [1.91, 15.65, 54.9], [3.62, 0.19, 51.56], [1.91, 15.68, 49.86], [3.62, 0.18, 48.17], [1.91, 15.68, 44.91], [3.62, 0.19, 43.21], [1.91, 15.68, 41.51], [3.64, 0.23, 38.2], [1.93, 15.7, 36.51], [3.67, 0.19, 34.85], [3.56, 12.92, 58.29], [5.19, 13.82, 56.59], [3.56, 12.92, 54.9], [5.19, 13.84, 51.56], [3.55, 12.94, 49.86], [5.19, 13.84, 48.17], [3.56, 12.95, 44.91], [5.19, 13.84, 43.21], [3.56, 12.95, 41.51], [5.22, 13.85, 38.21], [3.59, 12.97, 36.5], [5.22, 13.88, 34.81], [5.18, 15.65, 58.29], [0.35, 0.16, 56.59], [5.18, 15.65, 54.9], [0.35, 0.19, 51.56], [5.18, 15.68, 49.86], [0.35, 0.18, 48.17], [5.18, 15.68, 44.91], [0.35, 0.19, 43.21], [5.18, 15.68, 41.51], [0.39, 0.23, 38.21], [5.22, 15.69, 36.54], [0.37, 0.19, 34.82]], "relaxed_positions_A": [[4.07, 11.39, 6.51], [2.62, 12.72, 7.32], [1.8, 9.46, 7.98], [5.43, 11.33, 8.22], [5.77, 13.47, 8.61], [3.74, 14.06, 8.71], [0.5, 6.12, 9.05], [2.55, 6.59, 9.55], [4.07, 10.75, 9.86], [2.62, 12.31, 9.6], [1.18, 15.76, 9.99], [5.82, 7.81, 9.95], [5.3, 1.7, 10.42], [0.72, 9.05, 10.98], [6.01, 5.81, 11.01], [2.2, 7.53, 11.51], [3.24, 4.07, 11.53], [6.4, 12.14, 11.58], [4.1, 0.33, 11.65], [0.24, 2.2, 11.91], [5.55, 15.29, 12.29], [0.91, 6.11, 12.58], [0.51, 0.3, 13.16], [5.05, 8.33, 13.32], [3.47, 12.19, 13.32], [2.03, 13.77, 13.38], [3.75, 1.39, 13.54], [5.77, 1.99, 13.95], [2.46, 10.35, 14.08], [3.96, 5.45, 14.43], [0.44, 10.9, 14.55], [0.8, 13.01, 15.03], [4.48, 15.01, 15.28], [2.56, 6.71, 15.49], [3.74, 11.55, 15.5], [1.82, 3.24, 15.71], [5.5, 5.24, 15.96], [5.86, 7.36, 16.44], [2.34, 12.8, 16.56], [3.84, 7.9, 16.91], [0.53, 16.27, 17.04], [2.63, 0.47, 17.45], [4.27, 4.48, 17.62], [1.25, 9.93, 17.67], [2.83, 6.07, 17.67], [5.87, 1.56, 17.83], [5.33, 12.09, 18.38], [0.73, 2.91, 18.77], [6.06, 16.01, 19.01], [2.27, 1.48, 19.37], [3.15, 14.28, 19.46], [6.46, 6.08, 19.46], [4.11, 10.69, 19.54], [0.24, 12.55, 19.9], [5.65, 9.26, 20.14], [1.05, 0.08, 20.53], [0.51, 10.61, 21.08], [5.13, 2.24, 21.24], [3.55, 6.1, 21.24], [2.1, 7.69, 21.29], [3.75, 11.7, 21.46], [5.77, 12.29, 21.87], [2.54, 4.27, 22.0], [3.96, 15.75, 22.35], [0.52, 4.81, 22.47], [0.88, 6.93, 22.95], [4.56, 8.93, 23.2], [2.64, 0.62, 23.41], [3.82, 5.46, 23.42], [1.82, 13.54, 23.63], [5.5, 15.54, 23.88], [5.94, 1.27, 24.36], [2.42, 6.72, 24.48], [3.92, 1.82, 24.83], [0.61, 10.18, 24.96], [2.63, 10.78, 25.37], [4.27, 14.78, 25.54], [2.83, 16.37, 25.59], [1.33, 3.84, 25.59], [5.88, 11.9, 25.72], [5.45, 6.07, 26.35], [0.74, 13.29, 26.6], [6.14, 10.0, 26.99], [2.28, 11.87, 27.24], [3.11, 8.1, 27.4], [6.51, 0.06, 27.32], [4.16, 4.65, 27.42], [0.34, 6.4, 27.93], [5.67, 3.15, 27.96], [1.08, 10.51, 28.48], [0.56, 4.39, 29.0], [5.1, 12.82, 28.89], [3.64, 16.23, 29.19], [2.31, 1.47, 28.96], [3.81, 5.6, 29.38], [5.85, 6.09, 29.9], [2.51, 14.49, 30.06], [0.47, 15.09, 30.27], [0.91, 0.85, 30.57], [4.56, 2.78, 30.97], [3.68, 15.8, 31.45], [2.3, 0.78, 32.23], [0.38, 2.06, 58.23], [2.01, 2.96, 56.53], [0.38, 2.06, 54.83], [2.01, 2.98, 51.5], [0.37, 2.08, 49.8], [2.0, 2.98, 48.1], [0.38, 2.08, 44.85], [2.01, 2.98, 43.15], [0.37, 2.08, 41.45], [2.0, 2.96, 38.19], [0.37, 2.04, 36.5], [2.0, 2.95, 34.8], [2.0, 4.79, 58.23], [3.63, 5.69, 56.53], [2.0, 4.79, 54.83], [3.63, 5.71, 51.5], [1.99, 4.81, 49.8], [3.63, 5.71, 48.1], [2.0, 4.81, 44.85], [3.63, 5.71, 43.15], [2.0, 4.81, 41.45], [3.63, 5.69, 38.16], [1.99, 4.79, 36.48], [3.62, 5.67, 34.77], [3.65, 2.06, 58.23], [5.28, 2.96, 56.53], [3.65, 2.06, 54.83], [5.27, 2.98, 51.5], [3.64, 2.08, 49.8], [5.27, 2.98, 48.1], [3.64, 2.08, 44.85], [5.27, 2.98, 43.15], [3.64, 2.08, 41.45], [5.27, 2.96, 38.18], [3.63, 2.05, 36.51], [5.27, 2.93, 34.79], [5.27, 4.79, 58.23], [0.36, 5.69, 56.53], [5.27, 4.79, 54.83], [0.36, 5.71, 51.5], [5.26, 4.81, 49.8], [0.36, 5.71, 48.1], [5.26, 4.81, 44.85], [0.36, 5.71, 43.15], [5.26, 4.81, 41.45], [0.35, 5.69, 38.17], [5.26, 4.79, 36.47], [0.36, 5.67, 34.76], [0.36, 7.52, 58.23], [1.98, 8.42, 56.53], [0.35, 7.52, 54.83], [1.98, 8.44, 51.5], [0.35, 7.54, 49.8], [1.98, 8.44, 48.1], [0.35, 7.55, 44.85], [1.98, 8.44, 43.15], [0.35, 7.55, 41.45], [1.98, 8.41, 38.15], [0.34, 7.52, 36.45], [1.98, 8.42, 34.76], [1.98, 10.25, 58.23], [3.6, 11.15, 56.53], [1.97, 10.25, 54.83], [3.6, 11.17, 51.5], [1.97, 10.27, 49.8], [3.6, 11.17, 48.1], [1.97, 10.28, 44.85], [3.6, 11.17, 43.15], [1.97, 10.28, 41.45], [3.6, 11.13, 38.17], [1.97, 10.25, 36.46], [3.6, 11.16, 34.78], [3.62, 7.52, 58.23], [5.25, 8.42, 56.53], [3.62, 7.52, 54.83], [5.25, 8.44, 51.5], [3.62, 7.54, 49.8], [5.25, 8.44, 48.1], [3.62, 7.55, 44.85], [5.25, 8.44, 43.15], [3.62, 7.55, 41.45], [5.24, 8.41, 38.15], [3.61, 7.52, 36.45], [5.24, 8.42, 34.76], [5.25, 10.25, 58.23], [0.34, 11.15, 56.53], [5.24, 10.25, 54.83], [0.33, 11.17, 51.5], [5.24, 10.27, 49.8], [0.33, 11.17, 48.1], [5.24, 10.28, 44.85], [0.33, 11.17, 43.15], [5.24, 10.28, 41.45], [0.33, 11.13, 38.17], [5.24, 10.25, 36.46], [0.33, 11.16, 34.78], [0.33, 12.98, 58.23], [1.96, 13.88, 56.53], [0.33, 12.98, 54.83], [1.95, 13.9, 51.5], [0.32, 13.0, 49.8], [1.95, 13.9, 48.1], [0.32, 13.01, 44.85], [1.95, 13.91, 43.15], [0.32, 13.01, 41.45], [1.95, 13.87, 38.2], [0.32, 12.98, 36.5], [1.95, 13.89, 34.8], [1.95, 15.71, 58.23], [3.66, 0.22, 56.53], [1.95, 15.72, 54.83], [3.65, 0.25, 51.5], [1.94, 15.74, 49.8], [3.65, 0.25, 48.1], [1.94, 15.74, 44.85], [3.65, 0.25, 43.15], [1.94, 15.74, 41.45], [3.64, 0.23, 38.23], [1.94, 15.71, 36.52], [3.68, 0.2, 34.85], [3.6, 12.98, 58.23], [5.23, 13.88, 56.53], [3.59, 12.98, 54.83], [5.22, 13.9, 51.5], [3.59, 13.0, 49.8], [5.22, 13.9, 48.1], [3.59, 13.01, 44.85], [5.22, 13.91, 43.15], [3.59, 13.01, 41.45], [5.22, 13.85, 38.22], [3.59, 12.98, 36.5], [5.22, 13.89, 34.81], [5.22, 15.71, 58.23], [0.39, 0.22, 56.53], [5.22, 15.72, 54.83], [0.38, 0.25, 51.5], [5.21, 15.74, 49.8], [0.38, 0.25, 48.1], [5.21, 15.74, 44.85], [0.39, 0.25, 43.15], [5.21, 15.74, 41.45], [0.39, 0.23, 38.23], [5.22, 15.7, 36.55], [0.37, 0.2, 34.82]], "largest_force_eV_per_A": 0.036}, "notes_on_the_results": {"warnings": ["Ba₃P₁₄'s bare levels, and so the dipole, are those of its partly filled plane, and may be far from a real surface's. So may the line-up, where the crystals hardly bond."]}, "run_times": ["structure search with the learned potential PET-MAD and D3 (246 atoms): 442 s on 16 vCPUs (AMD EPYC).", "r²SCAN+rVV10 potentials and edges of a bulk crystal in our DFT code, 2 runs (6 to 34 atoms): 6 to 13 s each on 16 vCPUs (AMD EPYC).", "HSE06 band edges of a bulk crystal in our DFT code (34 atoms): 10 s on 60 vCPUs (AMD EPYC).", "HSE06 band edges of a bulk crystal in our DFT code (6 atoms): 15 s on 16 vCPUs (AMD EPYC).", "r²SCAN+rVV10 relaxation of a slab in our DFT code (246 atoms): 814 s on 60 vCPUs (Intel Xeon).", "r²SCAN+rVV10 single point of a slab in our DFT code (246 atoms): 286 s on 60 vCPUs (Intel Xeon).", "r²SCAN+rVV10 relaxation of a slab in our DFT code, 2 runs (102 to 144 atoms): 189 to 433 s each on 16 vCPUs (Intel Xeon).", "r²SCAN+rVV10 single point of a slab in our DFT code, 2 runs (102 to 144 atoms): 96 to 483 s each on 16 vCPUs (Intel Xeon)."]}